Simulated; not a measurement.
{"solid": "WO2Cl2", "about": "A crystal that was tested as a rival to conductors in their atomic layer deposition. It may be unstable, or no solid at these temperatures. It was relaxed from a database's structure, with no shaking. No other forms were searched, so this needn't be the lowest or the usual one.", "method": "Plane-wave PAW DFT, with no Hubbard U or spin–orbit coupling. rev-vdW-DF2 made the structures, and the other functionals are single points on those. Each energy had a search for lower electronic states, and is extrapolated to no smearing. optB88-vdW is close kin to rev-vdW-DF2, so their agreement shows little, and RPBE has no dispersion, which leaves layered and molecular crystals strained or unbound. Every functional's thermal terms come from rev-vdW-DF2's harmonic phonons (by phonopy), at a fixed volume, with no electronic, magnetic or configurational entropy. Melting, sublimation and other changes of phase are ignored.", "lab_check": "This sort of solid hasn't been checked against measurements here.", "formation_in_eV_an_atom": {"from": "solid W and O₂ as an ideal gas at 1 bar and Cl₂ as an ideal gas at 1 bar", "static_energy": {"rev-vdW-DF2": -1.736, "r²SCAN+rVV10": -1.798, "optB88-vdW": -1.822, "RPBE": -1.54}, "agreement_on_that": "The methods agree on the sign, and range over 0.28 eV an atom, or 16% of their mean.", "enthalpy_at_298_K": {"rev-vdW-DF2": -1.719, "r²SCAN+rVV10": -1.781, "optB88-vdW": -1.805, "RPBE": -1.523}, "free_energy_at_200_°C": {"rev-vdW-DF2": -1.401, "r²SCAN+rVV10": -1.464, "optB88-vdW": -1.488, "RPBE": -1.206}, "free_energy_at_300_°C": {"rev-vdW-DF2": -1.336, "r²SCAN+rVV10": -1.398, "optB88-vdW": -1.423, "RPBE": -1.141}, "free_energy_at_400_°C": {"rev-vdW-DF2": -1.272, "r²SCAN+rVV10": -1.334, "optB88-vdW": -1.359, "RPBE": -1.076}}, "in_rev-vdW-DF2": {"space_group": "Pmc2_1 (26)", "volume_in_Å³_an_atom": 23.96, "shortest_distances_in_Å": {"Cl–O": 2.909, "Cl–W": 2.308, "O–O": 2.699, "O–W": 1.769}, "structure": {"cell": {"a_Å": 8.06, "b_Å": 3.881, "c_Å": 7.662, "alpha": 90.0, "beta": 90.0, "gamma": 90.0}, "fractional_positions": "W 0.0000 0.5531 0.5145; W 0.0000 0.4469 0.0145; Cl 0.2828 0.4838 0.5470; Cl 0.7172 0.4838 0.5470; Cl 0.2828 0.5162 0.0470; Cl 0.7172 0.5162 0.0470; O 0.0000 0.0078 0.5308; O 0.0000 0.9922 0.0308; O 0.0000 0.5064 0.2828; O 0.0000 0.4936 0.7828"}, "phonons": {"atoms_in_the_supercell": 30, "highest_in_cm⁻¹_with_no_LO–TO_splitting": 1052, "zero_point_energy_in_eV_an_atom": 0.055, "entropy_at_298_K_in_J/K_a_mole_of_formula_units": 136.8}}, "Kohn–Sham_gap_in_eV_on_the_k-mesh,_which_can_miss_the_band_edges_or_a_crossing": {"rev-vdW-DF2": 2.03, "r²SCAN+rVV10": 2.35, "optB88-vdW": 2.04, "RPBE": 2.14}, "doubts": ["Some of these results are doubtful; see the notes after them."], "notes_on_the_results": {"doubts": ["1.9% of its modes are imaginary, down to 105i cm⁻¹, so either this structure would distort or the supercell or its k-mesh is too small. They count as 50 cm⁻¹, which makes its entropy doubtful."]}, "run_times": ["rev-vdW-DF2 relaxation of a crystal (10 atoms): 13 s on 16 vCPUs (AMD EPYC).", "rev-vdW-DF2 single point, with a search for lower electronic states (10 atoms): 12 s on 16 vCPUs (AMD EPYC).", "r²SCAN+rVV10 single point, with a search for lower electronic states (10 atoms): 29 s on 16 vCPUs (Intel Xeon).", "optB88-vdW single point, with a search for lower electronic states (10 atoms): 12 s on 16 vCPUs (AMD EPYC).", "RPBE single point, with a search for lower electronic states (10 atoms): 38 s on 16 vCPUs (Intel Xeon).", "rev-vdW-DF2 forces for phonopy's finite displacements, in the DFT code (30 atoms): 346 s on 16 vCPUs (Intel Xeon)."]}